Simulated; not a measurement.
{"formula": "La3AuO6", "space_group": "P2/m", "property": "infrared spectrum", "method": {"name": "r²SCAN, from the harmonic vibrations at Γ and the Born charges", "program": "dft", "known_error": "In our tests of r²SCAN on 200 measured infrared and Raman lines of 41 crystals, half of the frequencies were within 1.6% and nine in ten within 7%, soft ones worst, but no intensity was compared with a measurement."}, "notes": ["By symmetry, the optical modes are 6Ag + 6Bg, seen in Raman spectra alone; and 6Au + 9Bu, seen in infrared spectra alone.", "Only a few kinds of bond are examined in naming a mode's motion, so it may also stretch others.", "The lines are at their harmonic, transverse frequencies. Stability away from Γ wasn't calculated. Intensities are areas, averaged over directions and for a mole of the formula as it's written. A relative one has the largest as 100, and is null where symmetry forbids the line. Brackets give the direction of the field that is absorbed. Only the main shares of the kinetic energy are given.", "The values leave out spin–orbit coupling.", "The remaining notes are on the crystal's structure and ground state.", "In our tests on compounds of Rh, Ir, Pd, Pt or Au with oxygen or a halogen, the gap in r²SCAN was typically 30 to 50% narrower than HSE06's, which may itself be too wide."], "caution": "Some of these results are doubtful; see the notes after them.", "structure": {"cell": {"a": 3.993, "b": 5.75, "c": 6.979, "beta": 104.16}, "sites": [["La", "1a", 0, 0, 0], ["La", "2n", 0.3859, 0.5, 0.726], ["Au", "1c", 0, 0, 0.5], ["O", "2j", 0.5, 0.2537, 0], ["O", "4o", 0.1378, 0.2494, 0.3336]], "relaxed_in": "r²SCAN", "starting_structure": "a guess, made by putting other elements into another crystal's structure, and relaxing or resizing it with learned potentials"}, "values": {"infrared_active_lines": 15, "strongest_line_cm-1": 260, "its_intensity_km_per_mol": 1400, "total_intensity_km_per_mol": 8129, "highest_polar_longitudinal_frequency_cm-1": 660, "lines": [{"frequency_cm-1": 50, "symmetry": "Bg", "relative_intensity": null, "raman_active": true, "kinetic_energy": "O 50%, La 50%"}, {"frequency_cm-1": 98, "symmetry": "Bu (⊥ b)", "relative_intensity": 13, "raman_active": false, "kinetic_energy": "Au 54%, La 42%"}, {"frequency_cm-1": 109, "symmetry": "Bu (⊥ b)", "relative_intensity": 7, "raman_active": false, "kinetic_energy": "La 74%, Au 22%"}, {"frequency_cm-1": 113, "symmetry": "Ag", "relative_intensity": null, "raman_active": true, "kinetic_energy": "La 96%"}, {"frequency_cm-1": 114, "symmetry": "Au (∥ b)", "relative_intensity": 14, "raman_active": false, "kinetic_energy": "Au 44%, La 38%, O 18%", "motion": "shifts AuO₄ groups"}, {"frequency_cm-1": 118, "symmetry": "Bu (⊥ b)", "relative_intensity": 7, "raman_active": false, "kinetic_energy": "La 92%"}, {"frequency_cm-1": 129, "symmetry": "Bu (⊥ b)", "relative_intensity": 10, "raman_active": false, "kinetic_energy": "La 61%, Au 33%"}, {"frequency_cm-1": 168, "symmetry": "Bg", "relative_intensity": null, "raman_active": true, "kinetic_energy": "O 52%, La 48%"}, {"frequency_cm-1": 190, "symmetry": "Ag", "relative_intensity": null, "raman_active": true, "kinetic_energy": "La 89%"}, {"frequency_cm-1": 194, "symmetry": "Au (∥ b)", "relative_intensity": 0, "raman_active": false, "kinetic_energy": "La 86%"}, {"frequency_cm-1": 234, "symmetry": "Bg", "relative_intensity": null, "raman_active": true, "kinetic_energy": "O 98%", "motion": "turns AuO₄ groups"}, {"frequency_cm-1": 260, "symmetry": "Bu (⊥ b)", "relative_intensity": 100, "raman_active": false, "kinetic_energy": "O 84%", "motion": "stretches La–O"}, {"frequency_cm-1": 277, "symmetry": "Au (∥ b)", "relative_intensity": 92, "raman_active": false, "kinetic_energy": "O 84%", "motion": "stretches La–O"}, {"frequency_cm-1": 287, "symmetry": "Au (∥ b)", "relative_intensity": 14, "raman_active": false, "kinetic_energy": "O 91%", "motion": "bends AuO₄ groups"}, {"frequency_cm-1": 297, "symmetry": "Bu (⊥ b)", "relative_intensity": 55, "raman_active": false, "kinetic_energy": "O 91%", "motion": "stretches La–O"}, {"frequency_cm-1": 302, "symmetry": "Ag", "relative_intensity": null, "raman_active": true, "kinetic_energy": "O 88%", "motion": "turns AuO₄ groups"}, {"frequency_cm-1": 319, "symmetry": "Bg", "relative_intensity": null, "raman_active": true, "kinetic_energy": "O 100%", "motion": "stretches La–O"}, {"frequency_cm-1": 352, "symmetry": "Au (∥ b)", "relative_intensity": 22, "raman_active": false, "kinetic_energy": "O 97%", "motion": "bends AuO₄ groups"}, {"frequency_cm-1": 358, "symmetry": "Ag", "relative_intensity": null, "raman_active": true, "kinetic_energy": "O 99%", "motion": "bends AuO₄ groups"}, {"frequency_cm-1": 358, "symmetry": "Bu (⊥ b)", "relative_intensity": 24, "raman_active": false, "kinetic_energy": "O 94%", "motion": "bends AuO₄ groups"}, {"frequency_cm-1": 365, "symmetry": "Bg", "relative_intensity": null, "raman_active": true, "kinetic_energy": "O 100%", "motion": "stretches La–O"}, {"frequency_cm-1": 437, "symmetry": "Bu (⊥ b)", "relative_intensity": 99, "raman_active": false, "kinetic_energy": "O 95%", "motion": "stretches La–O"}, {"frequency_cm-1": 527, "symmetry": "Ag", "relative_intensity": null, "raman_active": true, "kinetic_energy": "O 98%", "motion": "stretches La–O"}, {"frequency_cm-1": 531, "symmetry": "Au (∥ b)", "relative_intensity": 94, "raman_active": false, "kinetic_energy": "O 87%", "motion": "stretches Au–O antisymmetrically"}, {"frequency_cm-1": 565, "symmetry": "Bg", "relative_intensity": null, "raman_active": true, "kinetic_energy": "O 100%", "motion": "stretches Au–O antisymmetrically"}, {"frequency_cm-1": 615, "symmetry": "Bu (⊥ b)", "relative_intensity": 30, "raman_active": false, "kinetic_energy": "O 92%", "motion": "stretches Au–O antisymmetrically"}, {"frequency_cm-1": 629, "symmetry": "Ag", "relative_intensity": null, "raman_active": true, "kinetic_energy": "O 100%", "motion": "stretches Au–O symmetrically"}]}, "ground_state": {"method": "r²SCAN", "program": "dft", "energy_above_hull_meV_per_atom": 0, "magnetic_order": "none"}, "notes_on_the_results": {"notes": ["The second strongest line, at 437 cm⁻¹, is 99% as strong as the strongest, so a small error could make them change places.", "The Born charges, as means over directions and each element's atoms, are 4.28 for La, 1.75 for Au and −2.43 for O. A line's dipole needn't follow from the mean Born charges, since their principal values run from −0.01 to 2.84 for Au and from −3.16 to −1.73 for O."]}, "run_times": {"this_property": ["r²SCAN DFPT Γ-point phonons, permittivity and Born charges with their ground state (10 atoms, 90 k-points, further k-points of its own for the field's response): 32 s on 16 vCPUs (Intel Xeon)."]}}